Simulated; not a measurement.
{"material": "P2₁/c La₂SiO₅(10-1) on I-42d CuBSe₂(110)", "family": "junctions of semiconductors and insulators", "design": {"substrate": "CuBSe2", "film": "La2SiO5", "fit": 1}, "method": "One abrupt interface between two stoichiometric slabs in vacuum, at 0 K, with the film strained to the substrate. Indices are on the axes of each space group's standard setting. Each crystal was relaxed beforehand in r²SCAN+rVV10 in VASP. The learned potential PET-MAD ranked its faces and endings, and with D3 chose the arrangement, and but for magnetic metals and some other magnets set the film's thinning and inner displacements and each slab's far face, which DFT holds as they are. r²SCAN+rVV10 in our DFT code (PAW, 480 eV, dipole correction) relaxed up to 6 Å on each side of the interface, and the same atoms of each slab alone, for up to three pairs of endings. The values are those of the pair with the highest work of separation less the cost of its two cuts, which is the potential's less what the bare slabs gain in DFT. Band edges are those of the unstrained bulk crystals in HSE06, plus any spin–orbit shift from r²SCAN in VASP, lined up by the atoms' potentials in each slab's middle, and followed to the interface along any field there.", "check_against_measurements": {"summary": "The valence offsets were compared with published measurements on 103 pairs, whatever face was measured, and the conduction offsets on 40, many of them derived from measured gaps. They were 0.91 and 0.93 eV off (root mean square). Half of the valence offsets were within 0.38 eV, but 19 missed by over 1 eV, and the worst by 3.9 eV. Sorted afterwards, those with a face that is said to be made neutral by a partly filled plane, or with a warning of a field, did no better than predicting no change, and those with a gap of over 6 eV were about 1.2 eV off. The work and the dipole are unchecked. About a fifth of the library was added after this comparison: most of its magnets, ordered alloys and semimetals, every crystal of over 24 atoms, and those with Pr, Nd or a noble gas.", "properties": {"valence offset": {"bar": "missed, with a mean error in a change of 0.92 eV, against a bar of 0.35 and 1.76 for predicting no change", "least_change_taken_as_resolved": "0.95 eV"}, "conduction offset": {"bar": "missed, with a mean error in a change of 0.70 eV, against a bar of 0.35 and 1.42 for predicting no change", "least_change_taken_as_resolved": "0.95 eV"}}}, "known_limit": "Our DFT code often warns that a k-mesh, which is shifted off Γ, lacks the crystal's symmetry. For 107 bulk crystals with that warning, the HSE06 gaps were within 0.1 eV of VASP's. Its effect on the slabs is untested.", "warnings": ["Only those faces of La₂SiO₅ that have small cells were tried, so it may have one of lower energy.", "Nothing tests how far the two crystals would react in time, or whether this interface could be grown. Other faces, endings or oxygen contents can give very different values."], "substrate": {"formula": "CuBSe2", "space_group": "I-42d", "lattice_lengths_A": [5.273, 5.273, 9.643], "face": "(110)", "cells_in_the_ending": 1, "outer_planes_before_relaxing": "CuBSe, Se at 0.3 Å, CuBSe at 2.0 Å, Se at 2.2 Å", "on_the_relaxed_bare_face": "each element's outermost atom lies at a depth of 0.0 Å for Se, 0.9 Å for Cu and 1.1 Å for B", "hse06_gap_eV": 2.34, "r2scan_rvv10_gap_without_spin_orbit_coupling_eV": 1.66, "spin_orbit_coupling_included": true, "bare_ionisation_energy_eV": 5.45, "bare_electron_affinity_eV": 3.1}, "film": {"formula": "La2SiO5", "space_group": "P2_1/c", "lattice_lengths_A": [9.279, 7.502, 7.012], "face": "(10-1)", "cells_in_the_ending": 1, "outer_planes_before_relaxing": "O₂, O₃ at 0.4 Å, La₂Si at 1.0 Å, La₂Si at 1.3 Å", "on_the_relaxed_bare_face": "each element's outermost atom lies at a depth of 0.0 Å for O, 0.9 Å for La and 1.0 Å for Si", "note": "The lattice lengths are the unstrained crystal's, and the bare levels the strained film's.", "hse06_gap_eV": 6.24, "r2scan_rvv10_gap_without_spin_orbit_coupling_eV": 5.07, "spin_orbit_coupling_included": true, "bare_ionisation_energy_eV": 6.99, "bare_electron_affinity_eV": 0.75}, "fit": "1 cell of La₂SiO₅(10-1) on 2 of CuBSe₂(110), with [010] along [1-10], in 71.9 Å² and 176 atoms; the film is strained by −0.4% and −0.6% in the plane and +0.5% along its normal", "values": {"valence_offset_eV": -2.58, "conduction_offset_eV": 1.32, "work_of_separation_J_per_m2": 0.79, "shortest_distance_across_A": 1.39, "interface_dipole_eV": -1.04, "alignment": "straddling (type I), with the lower conduction edge in CuBSe₂ and the higher valence edge in CuBSe₂"}, "standard_errors": {}, "definitions": {"valence_offset_eV": "The film's valence edge less the substrate's.", "conduction_offset_eV": "The film's conduction edge less the substrate's.", "work_of_separation_J_per_m2": "The energy to part the interface into two relaxed slabs, with the film still strained.", "shortest_distance_across_A": "The shortest distance between an atom of the substrate and one of the film.", "interface_dipole_eV": "How far joining raises the film's levels against the substrate's, from where a common vacuum level puts them."}, "search": ["the learned potential PET-MAD, with D3's dispersion, relaxed 32 placings, and has a work of separation of 0.84 J/m² for this one", "CuBSe₂ ends, before relaxing and in one cell of its face, in CuBSe, Se at 0.3 Å, CuBSe at 2.0 Å, Se at 2.2 Å", "La₂SiO₅ ends, before relaxing and in one cell of its face, in O₂, O₃ at 0.4 Å, La₂Si at 1.0 Å, La₂Si at 1.3 Å"], "other_endings": [], "bonding": "shortest distance across 1.39 Å (O–B, the film's atom first); contacts within 1.17 times their covalent radii and 0.7 Å of both atoms' shortest: O–B 1.4 per nm² at 1.39 Å, La–Se 4.2 per nm² at 3.07–3.39 Å, La–Cu 2.8 per nm² at 3.59–3.70 Å", "structure": {"cell_A": [[4.562, 5.899, 0.0], [-7.628, 5.899, 0.0], [0.0, 0.0, 50.4]], "symbols": "Se Cu B Se Se Cu B Se Se Cu B Se Se Cu B Se Se Cu B Se Se Cu B Se Se Cu B Se Se Cu B Se Se Cu B Se Se Cu B Se Se Cu B Se Se Cu B Se Se Cu B Se Se Cu B Se Se Cu B Se Se Cu B Se Se Cu B Se Se Cu B Se Se Cu B Se Se Cu B Se O O O O O La La Si Si La La O O O O O O O O O O La La Si Si La La O O O O O O O O O O La La Si Si La La O O O O O O O O O O La La Si Si La La O O O O O O O O O O La La Si Si La La O O O O O O O O O O La La Si Si La La O O O O O", "substrate_atoms": 80, "positions_from_the_learned_potential_A": [[-2.4, 6.85, 6.55], [-4.2, 5.71, 7.48], [-2.07, 8.46, 7.55], [1.32, 3.39, 7.2], [-3.29, 9.52, 8.74], [-1.66, 6.12, 8.71], [-5.27, 8.84, 8.92], [-5.45, 6.77, 9.13], [1.47, 3.82, 10.62], [-2.26, 8.86, 10.8], [-4.59, 5.89, 10.8], [-2.6, 6.51, 10.94], [-5.64, 6.5, 12.48], [2.28, 2.95, 12.65], [-1.53, 5.9, 12.65], [-3.15, 9.72, 12.82], [-2.38, 6.77, 14.34], [-4.58, 5.9, 14.52], [-2.3, 8.85, 14.52], [1.22, 3.55, 14.69], [-3.36, 9.45, 16.21], [-1.53, 5.9, 16.38], [2.28, 2.95, 16.38], [-5.43, 6.77, 16.55], [1.43, 3.82, 18.07], [-2.3, 8.85, 18.25], [-4.58, 5.9, 18.25], [-2.59, 6.5, 18.42], [-5.66, 6.52, 19.94], [-5.3, 8.87, 20.08], [-1.54, 5.88, 20.1], [-3.12, 9.74, 20.26], [-2.39, 6.8, 21.74], [-4.72, 6.19, 22.17], [-2.19, 8.9, 21.94], [1.27, 3.56, 22.14], [-3.3, 9.17, 23.66], [-2.87, 11.51, 23.54], [-5.14, 8.32, 23.24], [-5.55, 6.75, 24.32], [-0.87, 0.95, 6.55], [1.89, 5.71, 7.48], [-0.53, 2.56, 7.55], [-0.21, 9.29, 7.2], [-1.76, 3.62, 8.74], [-0.13, 0.22, 8.71], [-3.74, 2.94, 8.92], [0.65, 6.77, 9.13], [-4.63, 3.82, 10.62], [-0.73, 2.96, 10.8], [1.51, 5.89, 10.8], [3.5, 6.51, 10.94], [0.46, 6.5, 12.48], [-3.81, 2.95, 12.65], [-0.0, 0.0, 12.65], [-1.61, 3.82, 12.82], [-0.85, 0.87, 14.34], [1.51, 5.9, 14.52], [-0.77, 2.95, 14.52], [-0.31, 9.45, 14.69], [-1.83, 3.55, 16.21], [-0.0, 0.0, 16.38], [-3.81, 2.95, 16.38], [0.67, 6.77, 16.55], [-4.66, 3.82, 18.07], [-0.77, 2.95, 18.25], [1.51, 5.9, 18.25], [3.5, 6.5, 18.42], [0.44, 6.5, 19.96], [0.73, 8.86, 20.16], [4.55, 5.9, 20.1], [-1.61, 3.8, 20.28], [-0.88, 0.85, 21.79], [1.41, 6.0, 22.1], [-0.71, 2.92, 21.97], [-0.27, 9.61, 22.19], [-1.68, 3.51, 23.68], [-1.16, 5.79, 23.45], [-3.8, 3.06, 23.96], [0.7, 6.91, 24.16], [-1.82, 10.66, 43.85], [-1.12, 5.94, 43.58], [1.59, 5.31, 43.43], [-3.84, 5.92, 43.29], [-0.73, 2.33, 43.2], [-2.04, 8.17, 43.01], [3.83, 5.92, 42.93], [-5.25, 5.32, 42.8], [0.26, 5.92, 42.72], [1.41, 2.98, 42.51], [-2.3, 4.01, 42.52], [-3.89, 9.4, 42.22], [0.44, 7.41, 42.12], [-6.08, 6.47, 41.94], [-4.93, 3.99, 41.9], [-0.08, 4.74, 41.59], [-2.22, 7.68, 40.72], [-1.94, 2.49, 40.41], [3.72, 5.9, 40.41], [-2.65, 5.01, 40.24], [1.59, 2.88, 40.16], [0.12, 8.55, 39.91], [-3.77, 9.41, 39.77], [-2.46, 6.48, 39.62], [2.92, 7.04, 39.54], [-6.1, 6.48, 39.41], [-0.31, 4.12, 39.27], [-1.6, 10.05, 39.0], [1.56, 6.46, 38.92], [-3.77, 6.96, 38.77], [-1.1, 6.54, 38.71], [-0.53, 1.66, 38.45], [0.59, 8.9, 37.52], [1.17, 4.02, 37.26], [-3.8, 9.51, 37.2], [-1.49, 4.12, 37.05], [-5.99, 6.43, 36.97], [0.36, 6.47, 36.68], [-1.47, 9.98, 36.56], [-2.86, 3.55, 36.44], [2.52, 4.09, 36.35], [-3.79, 7.06, 36.2], [-0.02, 2.04, 36.09], [-1.55, 7.69, 35.8], [2.72, 5.54, 35.72], [-3.68, 4.67, 35.57], [-2.57, 2.24, 35.52], [-5.36, 8.79, 35.25], [0.11, 5.88, 34.32], [0.39, 0.64, 34.05], [-1.57, 10.01, 34.0], [-0.35, 3.23, 33.85], [-3.7, 6.98, 33.77], [2.39, 6.74, 33.48], [-1.46, 7.62, 33.36], [-0.15, 4.69, 33.22], [-2.39, 11.12, 33.13], [-3.78, 4.69, 33.01], [-5.61, 8.21, 32.89], [0.74, 8.25, 32.6], [-3.76, 10.56, 32.52], [-1.46, 5.17, 32.37], [1.21, 4.75, 32.31], [-5.84, 5.78, 32.05], [2.9, 7.11, 31.12], [-4.1, 8.13, 30.8], [-1.45, 7.62, 30.75], [0.86, 2.26, 30.72], [-3.66, 4.63, 30.53], [2.69, 4.67, 30.33], [0.87, 8.2, 30.14], [-0.5, 1.7, 30.08], [-2.74, 8.16, 29.89], [-1.46, 5.24, 29.73], [-5.32, 6.15, 29.63], [0.77, 5.97, 29.4], [-2.46, 9.64, 29.33], [-1.26, 2.85, 29.21], [-0.22, 0.32, 29.26], [-3.02, 6.98, 28.78], [2.45, 4.09, 28.1], [-4.77, 4.86, 27.36], [1.14, 8.39, 27.43], [-6.21, 7.49, 27.63], [-1.29, 5.13, 27.28], [-2.88, 10.64, 27.11], [1.02, 5.86, 27.0], [2.12, 2.9, 27.02], [0.01, 9.3, 26.68], [-0.99, 2.61, 26.74], [-2.84, 6.6, 26.35], [3.27, 6.31, 26.41], [-1.37, 8.48, 26.6], [1.03, 3.63, 26.05], [-4.04, 8.59, 26.4], [-4.03, 3.79, 25.13]], "relaxed_positions_A": [[-2.4, 6.85, 6.55], [-4.2, 5.71, 7.48], [-2.07, 8.46, 7.55], [1.32, 3.39, 7.2], [-3.29, 9.52, 8.74], [-1.66, 6.12, 8.71], [-5.27, 8.84, 8.92], [-5.45, 6.77, 9.13], [1.47, 3.82, 10.62], [-2.26, 8.86, 10.8], [-4.59, 5.89, 10.8], [-2.6, 6.51, 10.94], [-5.64, 6.5, 12.48], [2.28, 2.95, 12.65], [-1.53, 5.9, 12.65], [-3.15, 9.72, 12.82], [-2.38, 6.77, 14.34], [-4.58, 5.9, 14.52], [-2.3, 8.85, 14.52], [1.22, 3.55, 14.69], [-3.36, 9.45, 16.21], [-1.53, 5.9, 16.38], [2.28, 2.95, 16.38], [-5.43, 6.77, 16.55], [1.43, 3.82, 18.07], [-2.3, 8.85, 18.25], [-4.58, 5.9, 18.25], [-2.59, 6.5, 18.42], [-5.64, 6.52, 19.95], [-5.3, 8.87, 20.08], [-1.55, 5.87, 20.1], [-3.11, 9.73, 20.27], [-2.39, 6.8, 21.75], [-4.72, 6.16, 22.2], [-2.2, 8.91, 21.95], [1.27, 3.54, 22.13], [-3.31, 9.17, 23.66], [-2.89, 11.53, 23.57], [-5.14, 8.3, 23.23], [-5.54, 6.74, 24.33], [-0.87, 0.95, 6.55], [1.89, 5.71, 7.48], [-0.53, 2.56, 7.55], [-0.21, 9.29, 7.2], [-1.76, 3.62, 8.74], [-0.13, 0.22, 8.71], [-3.74, 2.94, 8.92], [0.65, 6.77, 9.13], [-4.63, 3.82, 10.62], [-0.73, 2.96, 10.8], [1.51, 5.89, 10.8], [3.5, 6.51, 10.94], [0.46, 6.5, 12.48], [-3.81, 2.95, 12.65], [0.0, 0.0, 12.65], [-1.61, 3.82, 12.82], [-0.85, 0.87, 14.34], [1.51, 5.9, 14.52], [-0.77, 2.95, 14.52], [-0.31, 9.45, 14.69], [-1.83, 3.55, 16.21], [0.0, 0.0, 16.38], [-3.81, 2.95, 16.38], [0.67, 6.77, 16.55], [-4.66, 3.82, 18.07], [-0.77, 2.95, 18.25], [1.51, 5.9, 18.25], [3.5, 6.5, 18.42], [0.45, 6.49, 19.97], [0.73, 8.85, 20.16], [4.56, 5.9, 20.1], [-1.61, 3.79, 20.28], [-0.88, 0.84, 21.79], [1.42, 5.97, 22.11], [-0.71, 2.92, 21.97], [-0.26, 9.61, 22.2], [-1.66, 3.52, 23.69], [-1.1, 5.78, 23.4], [-3.78, 3.07, 23.98], [0.72, 6.92, 24.16], [-1.81, 10.64, 43.9], [-1.1, 5.92, 43.62], [1.6, 5.29, 43.48], [-3.82, 5.91, 43.33], [-0.72, 2.31, 43.24], [-2.02, 8.16, 43.05], [3.84, 5.9, 42.97], [-5.24, 5.31, 42.85], [0.27, 5.91, 42.76], [1.43, 2.96, 42.55], [-2.29, 3.99, 42.57], [-3.87, 9.38, 42.26], [0.45, 7.39, 42.16], [-6.06, 6.45, 41.98], [-4.92, 3.97, 41.94], [-0.06, 4.73, 41.63], [-2.2, 7.66, 40.76], [-1.93, 2.47, 40.45], [3.74, 5.88, 40.45], [-2.64, 4.99, 40.28], [1.61, 2.87, 40.2], [0.13, 8.53, 39.95], [-3.76, 9.4, 39.81], [-2.44, 6.46, 39.66], [2.94, 7.02, 39.59], [-6.09, 6.46, 39.45], [-0.3, 4.1, 39.32], [-1.59, 10.03, 39.04], [1.58, 6.45, 38.96], [-3.75, 6.94, 38.82], [-1.09, 6.52, 38.76], [-0.51, 1.65, 38.49], [0.6, 8.88, 37.57], [1.18, 4.0, 37.31], [-3.78, 9.49, 37.24], [-1.48, 4.1, 37.09], [-5.98, 6.41, 37.02], [0.37, 6.45, 36.72], [-1.46, 9.96, 36.61], [-2.85, 3.54, 36.48], [2.53, 4.07, 36.39], [-3.78, 7.04, 36.25], [-0.01, 2.02, 36.14], [-1.54, 7.67, 35.84], [2.74, 5.53, 35.76], [-3.67, 4.65, 35.61], [-2.56, 2.22, 35.56], [-5.35, 8.77, 35.29], [0.12, 5.87, 34.37], [0.4, 0.62, 34.1], [-1.56, 9.99, 34.04], [-0.33, 3.21, 33.89], [-3.69, 6.97, 33.82], [2.41, 6.72, 33.52], [-1.45, 7.6, 33.41], [-0.13, 4.67, 33.27], [-2.38, 11.11, 33.18], [-3.77, 4.68, 33.05], [-5.6, 8.19, 32.94], [0.75, 8.23, 32.64], [-3.75, 10.54, 32.56], [-1.44, 5.15, 32.41], [1.22, 4.74, 32.35], [-5.83, 5.76, 32.09], [2.91, 7.09, 31.16], [-4.1, 8.13, 30.85], [-1.44, 7.61, 30.79], [0.88, 2.24, 30.74], [-3.66, 4.61, 30.57], [2.71, 4.67, 30.37], [0.89, 8.18, 30.19], [-0.49, 1.69, 30.12], [-2.73, 8.16, 29.95], [-1.45, 5.25, 29.78], [-5.31, 6.14, 29.69], [0.77, 5.97, 29.42], [-2.46, 9.64, 29.38], [-1.25, 2.85, 29.25], [-0.22, 0.32, 29.28], [-3.02, 6.98, 28.82], [2.45, 4.09, 28.13], [-4.77, 4.84, 27.39], [1.15, 8.37, 27.44], [-6.17, 7.46, 27.65], [-1.29, 5.12, 27.32], [-2.87, 10.62, 27.15], [1.03, 5.84, 27.02], [2.13, 2.89, 27.04], [0.01, 9.28, 26.7], [-0.97, 2.61, 26.8], [-2.87, 6.57, 26.42], [3.29, 6.3, 26.42], [-1.37, 8.46, 26.61], [1.04, 3.61, 26.06], [-4.03, 8.6, 26.41], [-4.02, 3.78, 25.15]], "largest_force_eV_per_A": 0.019}, "run_times": ["structure search with the learned potential PET-MAD and D3 (176 atoms): 463 s on 16 vCPUs (AMD EPYC).", "r²SCAN+rVV10 potentials and edges of a bulk crystal in our DFT code, 2 runs (8 to 32 atoms): 9 to 19 s each on 16 vCPUs (AMD EPYC, Intel Xeon).", "HSE06 band edges of a bulk crystal in our DFT code (8 atoms): 15 s on 16 vCPUs (AMD EPYC).", "HSE06 band edges of a bulk crystal in our DFT code (32 atoms): 12 s on 60 vCPUs (AMD EPYC).", "r²SCAN+rVV10 relaxation of a slab in our DFT code, 3 runs (80 to 176 atoms): 74 to 764 s each on 16 vCPUs (AMD EPYC).", "r²SCAN+rVV10 single point of a slab in our DFT code, 3 runs (80 to 176 atoms): 44 to 302 s each on 16 vCPUs (AMD EPYC, Intel Xeon)."]}